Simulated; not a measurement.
{"series": "Local modes of N_O–v_O in rutile GeO₂, by charge", "what_changes": "the charge", "about": "These values are gathered from the members' own records, and the series may have further members that aren't given here. A pair of members is compared in the methods that have both. The methods disagree on it if two put it in opposite orders, each by more than any stated margin, and it's otherwise too close to tell if one is within that margin. Signs are counted likewise. A percentage is null where the mean size is within the margin. Agreement between methods doesn't show that they're right.", "quantities": [{"quantity": "the harmonic wavenumber of the highest local vibrational mode of the defect's light atoms and their neighbours, in cm⁻¹", "methods_and_checks": ["Plane-wave PAW DFT in VASP, by finite displacements, in cells of 64 to 224 sites. Each method relaxes the defect itself, on one fixed lattice. A mode counts as local only outside the host's phonon bands, so a defect with none may still vibrate faster than one whose mode lies in a gap between them. Another method's value is for the mode that is highest in r²SCAN, though it may not be that method's own highest. It's r²SCAN's value times their ratio, which may be from a smaller cell or fewer k-points. A small v is a vacancy. For modes of heavier atoms, r²SCAN passed a check against 45 measured lines in semiconductors, with none in an oxide. It found no mode for one. Its harmonic values of the rest were 2.0% off on average and 9% at worst, and its changes between defects in one host were 8% off, with the right sign in 269 of the 270 that were over 3%. HSE06 was about 2% off, and PBEsol and RPBE 3 to 4% too low."], "members": [{"member": "-1", "note": "In r²SCAN it lies 12% above the host's phonon bands. The light atom with the largest share is N (82%), which is nearest to Ge at 1.80 Å and Ge at 1.84 Å.", "r²SCAN": 970.0, "HSE06": 977.0, "PBEsol": 948.0, "RPBE": 960.0}, {"member": "+1", "note": "In r²SCAN it lies 9% above the host's phonon bands. The light atom with the largest share is N (86%), which is nearest to Ge at 1.79 Å and Ge at 1.79 Å.", "r²SCAN": 938.0, "HSE06": 949.0, "PBEsol": 922.0, "RPBE": 932.0}, {"member": "+4", "note": "In r²SCAN it lies 44% above the host's phonon bands. The light atom with the largest share is N (52%), which is nearest to O at 1.31 Å and Ge at 1.79 Å.", "r²SCAN": 1247.0, "HSE06": 1365.0, "PBEsol": 1203.0, "RPBE": 1188.0}], "agreement": {"margin": 10.0, "all methods": {"on_each_member's_sign": {"agree": 3, "disagree": 0}, "on_each_pair's_order": {"agree": 3, "disagree": 0}}, "HSE06 against r²SCAN": {"on_each_member's_sign": {"agree": 3, "disagree": 0}, "on_each_pair's_order": {"agree": 3, "disagree": 0}, "mean_difference": 45.3, "mean_absolute_difference_as_percent_of_the_mean_size": 4.3, "mean_absolute_difference_in_changes_between_members_as_percent_of_their_mean_size": 35.9}, "PBEsol against r²SCAN": {"on_each_member's_sign": {"agree": 3, "disagree": 0}, "on_each_pair's_order": {"agree": 3, "disagree": 0}, "mean_difference": -27.3, "mean_absolute_difference_as_percent_of_the_mean_size": 2.6, "mean_absolute_difference_in_changes_between_members_as_percent_of_their_mean_size": 9.1}, "RPBE against r²SCAN": {"on_each_member's_sign": {"agree": 3, "disagree": 0}, "on_each_pair's_order": {"agree": 3, "disagree": 0}, "mean_difference": -25.0, "mean_absolute_difference_as_percent_of_the_mean_size": 2.4, "mean_absolute_difference_in_changes_between_members_as_percent_of_their_mean_size": 17.2}}}]}